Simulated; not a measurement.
{"title": "Ordered monolayers of R–CH=CH₂ (R = dodecyl) on Si(100)-(2×1), with one H on each dimer atom", "method": "Plane-wave PAW DFT in VASP 6.6.1, at 0 K with no vibrations. rev-vdW-DF2 relaxed the structures, and r²SCAN+rVV10, optB88-vdW and BEEF-vdW are single points on those. The three vdW-DFs use VASP's recommended PAW datasets at 500 eV, and r²SCAN+rVV10 harder ones at 600 eV. The single points have real-space projectors, a dipole correction and on a metal a finer mesh of k-points than the relaxations. Smearing is Gaussian, of 0.15 eV on a metal and otherwise 0.03, and energies are extrapolated to none. At each density, rigid molecules with extended chains were packed from random starts, the learned potential PET-MAD-S with D3 relaxed and varied the best of those, and DFT relaxed the lowest few. The free molecule is the lowest of up to four conformers, with its chain extended.", "known_errors": "This kind of calculation missed our marks against measured monolayers, each of which was compared at its measured density, or else at the one with the lowest energy per molecule. For 33 layers the change of work function was off by 0.5 to 0.6 eV (69 to 87%, by the functional), mostly too negative, which is about as poor as guessing one value. Only 8 of those were measured from a clean face, and there rev-vdW-DF2 was off by 0.4 eV (56%). The tilts of 22 were off by 23° (109%), mostly too large. The thicknesses of 13 were off by 18%, and the densities of 18 by 19%, both mostly too small. The energies are unchecked. A second, harder search of 55 random layers found a packing over 0.1 eV lower for 3 of them, by up to 0.3 eV (16%). It moved their changes of work function, which depend strongly on the packing, by about 0.14 eV (12%) on average, and by up to 1.6 eV. Finer k-points moved 16 layers' energies by at most 0.02 eV (0.3% on average). The layer is a perfect crystal with at most three molecules in its cell, on a flat face. So small a cell can space the heads unevenly, which overstates a layer's crowding. A real layer has disordered chains, domains and pinholes, and may rebuild the face, as thiolates do on Cu, Ag and Au by binding adatoms. The search started from the stated form of the head, with acidic protons free to move, so another form may be lower. No barrier to forming the layer, or to its falling apart, was calculated. The energies leave out the entropy that a gas loses on binding, and any solvent, so they don't by themselves say which density forms. ", "face": {"name": "Si(100)-(2×1), with one H on each dimer atom", "made": "The slab was cut from the bulk crystal, with 7 atomic layers and an H-capped back. The lowest 2 layers and their H are held. It keeps the lattice constants of r²SCAN+rVV10, and was relaxed again in each layer's own cell.", "caveat": "This is the flat monohydride, whereas a wafer that was last cleaned in HF is rougher and richer in H."}, "molecule": {"formula": "C₁₄H₂₈", "smiles": "C=CCCCCCCCCCCCC", "R": "dodecyl"}, "equation": "Si–H* + R–CH=CH₂ → Si–CH₂CH₂R*", "notation": "* marks what is on the face, and a negative energy is downhill from the clean face and the gas. A tilt is from the face's normal, and the thickness runs from the clean face's highest atom to each molecule's highest, both other than H, and is averaged over the cell's molecules. The change of work function is that of the vacuum level over the face, against that under the slab. It leaves out band bending.", "layers": [{"molecules_per_nm²": 3.38, "area_per_molecule_Å²": 29.5, "molecules_in_the_cell": 2, "k_points": "2×3", "energy_of_the_equation_per_molecule_eV": {"rev-vdW-DF2": -2.39, "r²SCAN+rVV10": -2.49, "optB88-vdW": -2.81, "BEEF-vdW": -1.77}, "energy_per_area_in_rev-vdW-DF2_eV_per_nm²": -8.1, "change_of_work_function_eV": {"rev-vdW-DF2": -0.71, "r²SCAN+rVV10": -0.71, "optB88-vdW": -0.71, "BEEF-vdW": -0.72}, "tilt_of_each_tail_degrees": [56, 56], "thickness_Å": 10.8, "gauche_bonds_within_the_cell's_tails": 0, "each_molecule's_bonds_to_the_face_Å": ["C–Si 1.92", "C–Si 1.92"], "packings_relaxed_with_the_potential": 80, "DFT's_other_packings_above_it_eV_per_molecule": [0.01, 0.09]}], "structure_of_one_layer": {"molecules_per_nm²": 3.38, "cell_Å": [[8.154, -2.718, 0.0], [5.436, 5.436, 0.0], [0.0, 0.0, 48.0]], "atoms_Å": ["Si -0.00 -0.00 1.93 held", "H 4.63 4.63 1.01 held", "H 0.81 0.81 1.01 held", "Si 5.44 0.00 1.93 held", "H 4.63 -0.80 1.00 held", "H 6.24 0.80 1.00 held", "Si 4.08 1.36 3.29 held", "Si 9.51 1.36 3.29 held", "Si 2.74 -0.02 4.65", "Si 8.13 0.02 4.66", "Si 4.07 -1.36 6.10", "Si 1.36 1.36 5.94", "Si 8.14 2.73 7.50", "Si 0.01 -0.00 7.27", "Si 6.84 -1.43 8.73", "Si 4.00 1.44 8.78", "Si 11.36 2.19 9.93", "H 11.01 2.52 11.35", "Si 2.21 0.52 10.02", "Si 2.72 2.72 1.93 held", "H 1.91 1.91 1.01 held", "H 3.52 3.52 1.01 held", "Si 8.15 2.72 1.93 held", "H 7.35 1.91 1.00 held", "H 8.96 3.52 1.00 held", "Si 6.79 4.08 3.29 held", "Si 6.79 -1.36 3.29 held", "Si 5.46 2.69 4.65", "Si 10.85 2.74 4.66", "Si 6.79 1.36 6.10", "Si 4.08 4.08 5.94", "Si 5.42 0.01 7.50", "Si 2.73 2.72 7.26", "Si 9.56 1.28 8.73", "Si 6.72 4.15 8.78", "Si 8.65 -0.53 9.93", "H 8.29 -0.20 11.35", "Si 4.92 3.24 10.02", "C 2.69 0.29 11.85", "C 3.99 -0.50 12.05", "C 4.55 -0.46 13.48", "C 5.83 -1.29 13.62", "C 6.48 -1.24 15.00", "C 7.76 -2.09 15.06", "C 8.42 -2.10 16.43", "C 9.72 -2.91 16.48", "C 10.35 -2.96 17.87", "C 11.67 -3.72 17.92", "C 12.28 -3.80 19.32", "C 13.61 -4.55 19.37", "C 14.22 -4.64 20.77", "C 15.57 -5.36 20.79", "H 2.80 1.31 12.26", "H 1.86 -0.17 12.41", "H 3.82 -1.55 11.76", "H 4.77 -0.13 11.36", "H 4.74 0.59 13.76", "H 3.79 -0.83 14.19", "H 5.60 -2.34 13.37", "H 6.56 -0.95 12.86", "H 6.72 -0.20 15.27", "H 5.77 -1.61 15.76", "H 8.48 -1.71 14.30", "H 7.53 -3.12 14.75", "H 8.62 -1.06 16.76", "H 7.71 -2.51 17.17", "H 10.44 -2.48 15.76", "H 9.53 -3.94 16.13", "H 9.64 -3.41 18.58", "H 10.51 -1.92 18.23", "H 11.52 -4.75 17.53", "H 12.40 -3.24 17.23", "H 12.41 -2.78 19.72", "H 11.56 -4.30 20.00", "H 13.48 -5.57 18.96", "H 14.33 -4.05 18.69", "H 13.51 -5.15 21.44", "H 14.33 -3.62 21.17", "H 16.02 -5.35 21.80", "H 15.46 -6.41 20.48", "H 16.28 -4.88 20.10", "C 5.41 3.01 11.86", "C 6.70 2.21 12.05", "C 7.27 2.26 13.48", "C 8.55 1.43 13.62", "C 9.20 1.47 14.99", "C 10.48 0.63 15.05", "C 11.14 0.61 16.43", "C 12.44 -0.19 16.47", "C 13.07 -0.24 17.86", "C 14.40 -1.01 17.92", "C 15.00 -1.09 19.32", "C 16.33 -1.83 19.37", "C 16.94 -1.92 20.77", "C 18.29 -2.64 20.79", "H 5.52 4.03 12.27", "H 4.58 2.55 12.41", "H 6.53 1.16 11.76", "H 7.48 2.58 11.36", "H 7.46 3.31 13.76", "H 6.51 1.89 14.19", "H 8.33 0.38 13.36", "H 9.28 1.77 12.86", "H 9.43 2.52 15.27", "H 8.49 1.10 15.76", "H 11.20 1.01 14.30", "H 10.25 -0.41 14.74", "H 11.34 1.65 16.75", "H 10.43 0.20 17.17", "H 13.16 0.24 15.75", "H 12.25 -1.23 16.12", "H 12.36 -0.70 18.57", "H 13.23 0.79 18.22", "H 14.24 -2.03 17.52", "H 15.12 -0.53 17.23", "H 15.13 -0.06 19.72", "H 14.28 -1.58 20.00", "H 16.20 -2.85 18.96", "H 17.05 -1.33 18.69", "H 16.23 -2.43 21.44", "H 17.05 -0.90 21.17", "H 18.73 -2.64 21.80", "H 18.18 -3.69 20.48", "H 19.00 -2.16 20.11"]}, "run_times": ["rev-vdW-DF2 relaxation of a molecule in VASP, with the learned potential PET-MAD-S choosing the steps, 2 runs (42 atoms): 369 to 515 s each on 32 vCPUs (AMD EPYC).", "single points of a molecule in VASP, in rev-vdW-DF2, optB88-vdW, BEEF-vdW (42 atoms): 471 s on 32 vCPUs (AMD EPYC).", "single points of a molecule in VASP, in r²SCAN+rVV10 (42 atoms): 364 s on 32 vCPUs (AMD EPYC).", "search over packings with the learned potential PET-MAD-S and D3 (124 atoms): 748 s on 32 vCPUs (AMD EPYC).", "rev-vdW-DF2 relaxation in VASP, with the learned potential PET-MAD-S choosing the steps, 4 runs (124 atoms): 436 to 8,063 s each on 32 vCPUs (AMD EPYC, Intel Xeon).", "rev-vdW-DF2 relaxation in VASP, with the learned potential PET-MAD-S choosing the steps, 3 runs (40 atoms): 401 to 716 s each on 16 vCPUs (AMD EPYC).", "single points in VASP, in rev-vdW-DF2, optB88-vdW, BEEF-vdW (124 atoms): 516 s on 32 vCPUs (AMD EPYC).", "single points in VASP, in r²SCAN+rVV10, 2 runs (40 to 124 atoms): 391 to 563 s each on 32 vCPUs (AMD EPYC, Intel Xeon).", "single points in VASP, in rev-vdW-DF2, with spin (124 atoms): 403 s on 32 vCPUs (AMD EPYC).", "single points in VASP, in rev-vdW-DF2, optB88-vdW, BEEF-vdW (40 atoms): 577 s on 16 vCPUs (AMD EPYC)."]}